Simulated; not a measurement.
{"series": "Adsorption of the hydrides of group 15 on α-cristobalite SiO₂(101) with 2.4 OSiMe₃ and 2.4 OH per nm², beyond DFT", "what_changes": "the element", "about": "These values are gathered from the members' own records, and the series may have further members that aren't given here. A pair of members is compared in the methods that have both. The methods disagree on it if two put it in opposite orders, each by more than any stated margin, and it's otherwise too close to tell if one is within that margin. Signs are counted likewise. A percentage is null where the mean size is within the margin. Agreement between methods doesn't show that they're right.", "quantities": [{"quantity": "adsorption energy, in eV", "methods_and_checks": ["Plane-wave PAW DFT, with one adsorbate in a periodic slab's cell. A learned potential proposed the poses, r²SCAN+rVV10 relaxed the best, and the other functionals took its lowest structure, which they relaxed again on metals and left as it was elsewhere, so another form may be lower in them. Each value is for the lowest structure found in which the adsorbate stays whole, counted from the clean slab and the free adsorbate, and is negative for binding. A member that reacted in every start, or in effect in its lowest structure, is missing. Reactions weren't searched for and no barrier was calculated, so a member with no remark on a lower product may be only metastable too. Members can also differ in their cell, as each one's coverage shows, and unlike surfaces in their slab's thickness and in how fully they're ended. The methods beyond DFT are single points on r²SCAN+rVV10's structures. The RPA takes the whole slab and PBEsol's orbitals, and rSE adds renormalised single excitations. A CCSD(T)-corrected value is RPA+rSE's on the slab, or failing that r²SCAN+rVV10's, plus CCSD(T)'s difference from it on a capped cluster."], "members": [{"member": "NH3", "note": "0.6 per nm²; hydrogen-bonded, reaching below the outermost atoms; in r²SCAN+rVV10 its class is unchecked against measurements; in CCSD(T) its class is unchecked against measurements", "CCSD(T)-corrected": -0.68, "RPA+rSE": -0.71, "RPA": -0.57, "r²SCAN+rVV10": -0.77, "rev-vdW-DF2": -0.72, "RPBE-D3": -0.67, "HSE06-D3": -0.73, "ωB97M-V": -0.71}, {"member": "PH3", "note": "0.6 per nm²; no bond to the surface, reaching below the outermost atoms; in r²SCAN+rVV10 its class is unchecked against measurements; in CCSD(T) its class is unchecked against measurements", "CCSD(T)-corrected": -0.32, "RPA+rSE": -0.33, "RPA": -0.22, "r²SCAN+rVV10": -0.34, "rev-vdW-DF2": -0.32, "RPBE-D3": -0.28, "HSE06-D3": -0.42, "ωB97M-V": -0.37}], "agreement": {"margin": 0.05, "all methods": {"on_each_member's_sign": {"agree": 2, "disagree": 0}, "on_each_pair's_order": {"agree": 1, "disagree": 0}}, "RPA+rSE against CCSD(T)-corrected": {"on_each_member's_sign": {"agree": 2, "disagree": 0}, "on_each_pair's_order": {"agree": 1, "disagree": 0}, "mean_difference": -0.02, "mean_absolute_difference_as_percent_of_the_mean_size": 4.0, "mean_absolute_difference_in_changes_between_members_as_percent_of_their_mean_size": 5.6}, "RPA against CCSD(T)-corrected": {"on_each_member's_sign": {"agree": 2, "disagree": 0}, "on_each_pair's_order": {"agree": 1, "disagree": 0}, "mean_difference": 0.105, "mean_absolute_difference_as_percent_of_the_mean_size": 21.0, "mean_absolute_difference_in_changes_between_members_as_percent_of_their_mean_size": 2.8}, "r²SCAN+rVV10 against CCSD(T)-corrected": {"on_each_member's_sign": {"agree": 2, "disagree": 0}, "on_each_pair's_order": {"agree": 1, "disagree": 0}, "mean_difference": -0.055, "mean_absolute_difference_as_percent_of_the_mean_size": 11.0, "mean_absolute_difference_in_changes_between_members_as_percent_of_their_mean_size": 19.4}, "rev-vdW-DF2 against CCSD(T)-corrected": {"on_each_member's_sign": {"agree": 2, "disagree": 0}, "on_each_pair's_order": {"agree": 1, "disagree": 0}, "mean_difference": -0.02, "mean_absolute_difference_as_percent_of_the_mean_size": 4.0, "mean_absolute_difference_in_changes_between_members_as_percent_of_their_mean_size": 11.1}, "RPBE-D3 against CCSD(T)-corrected": {"on_each_member's_sign": {"agree": 2, "disagree": 0}, "on_each_pair's_order": {"agree": 1, "disagree": 0}, "mean_difference": 0.025, "mean_absolute_difference_as_percent_of_the_mean_size": 5.0, "mean_absolute_difference_in_changes_between_members_as_percent_of_their_mean_size": 8.3}, "HSE06-D3 against CCSD(T)-corrected": {"on_each_member's_sign": {"agree": 2, "disagree": 0}, "on_each_pair's_order": {"agree": 1, "disagree": 0}, "mean_difference": -0.075, "mean_absolute_difference_as_percent_of_the_mean_size": 15.0, "mean_absolute_difference_in_changes_between_members_as_percent_of_their_mean_size": 13.9}, "ωB97M-V against CCSD(T)-corrected": {"on_each_member's_sign": {"agree": 2, "disagree": 0}, "on_each_pair's_order": {"agree": 1, "disagree": 0}, "mean_difference": -0.04, "mean_absolute_difference_as_percent_of_the_mean_size": 8.0, "mean_absolute_difference_in_changes_between_members_as_percent_of_their_mean_size": 5.6}}}]}